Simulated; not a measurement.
{"formula": "KCe2N3", "space_group": "P6_3/mmc", "property": "Bader charges", "method": {"name": "r²SCAN, with Bader's analysis of the density", "program": "our DFT code", "known_error": "In our tests on over 100 crystals, our DFT code's and VASP's mean charges of an element differed by 0.01 e in the median, and by about 0.3 e at most, in perchlorates, where our DFT code's match a calculation with all the electrons."}, "notes": ["A Bader charge is not an oxidation state: in a salt it's usually smaller, and in an alloy it also counts how the atoms share the space.", "Our own script averages the atoms' charges, and gives any maximum of the density on a bond between two like atoms of a non-metal or metalloid to those atoms.", "The remaining notes are on the crystal's structure and ground state.", "The gap in r²SCAN is typically 20 to 30% too narrow, by our tests."], "values": {"mean_charges_e": {"K": 0.77, "Ce": 1.99, "N": -1.58}, "mean_basin_volumes_Å3": {"K": 20.6, "Ce": 17.3, "N": 16.7}}, "structure": {"cell": {"a": 3.626, "c": 18.522}, "sites": [["K", "2b", 0, 0, 0.25], ["Ce", "4f", "1/3", "2/3", 0.0816], ["N", "2a", 0, 0, 0], ["N", "4f", "1/3", "2/3", 0.6329]], "relaxed_in": "r²SCAN", "starting_structure": "a guess, made by putting other elements into another crystal's structure, and relaxing or resizing it with learned potentials"}, "ground_state": {"method": "r²SCAN", "program": "our DFT code", "energy_above_hull_meV_per_atom": 0, "magnetic_order": "none"}, "run_times": {"this_property": ["Our DFT code, r²SCAN single point with Bader charges (12 atoms, 200 k-points): 28 s on 4 vCPUs (Intel Xeon)."]}}